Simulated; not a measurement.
{"formula": "BaPd4Pt", "space_group": "Cmmm", "property": "plasma frequency and Fermi velocity", "method": {"name": "r²SCAN", "program": "The DFT code and BoltzTraP2 26.3.1", "known_error": "In our tests on 28 metals, its plasma frequencies missed the measured ones by 13% in the median and were mostly too high, most of all in the magnets Fe and FeSn, at 1.7 and 2.6 times the measured."}, "notes": ["BoltzTraP2 interpolated the bands from 754 irreducible k-points. The sums over the Fermi surface are at 300 K, without spin–orbit coupling. The plasma frequency is Drude's, unscreened. All electrons are taken to have one mean free path λ, which isn't calculated. Correlations that make electrons heavier are left out."], "values": {"plasma_frequency_eV": 4.36, "rms_fermi_velocity_1e5_m_per_s": 4.12, "resistivity_times_mean_free_path_1e-16_ohm_m2": 11.5, "lowest_plasma_frequency_eV": 3.59, "highest_plasma_frequency_eV": 4.99, "resistivity_times_mean_free_path_along_best_axis_1e-16_ohm_m2": 8.35, "resistivity_times_mean_free_path_along_worst_axis_1e-16_ohm_m2": 16.8}, "structure": {"cell": {"a": 5.573, "b": 9.49, "c": 4.374}, "sites": [["Ba", "2a", 0, 0, 0], ["Pd", "4f", 0.25, 0.25, 0.5], ["Pd", "4i", 0, 0.3363, 0], ["Pt", "2c", 0.5, 0, 0.5]], "relaxed_in": "r²SCAN", "starting_structure": "a guess, made by putting other elements into another crystal's structure, and relaxing or resizing it with learned potentials"}, "ground_state": {"method": "r²SCAN", "program": "dft", "energy_above_hull_meV_per_atom": 0, "magnetic_order": "none"}, "notes_on_the_results": {"notes": ["The plasma frequency is 4.99 eV along c, 4.38 along b and 3.59 along a, with a root mean square of 4.36. On their own k-mesh, these sums have 0.83 states per eV and atom at the Fermi level.", "The resistivity times λ is 8.35 × 10⁻¹⁶ Ω m² along c, 12.1 along b and 16.8 along a, with a harmonic mean of 11.5."]}, "run_times": {"this_property": ["r²SCAN single point with band energies (6 atoms, 360 k-points, bands at 120 k-points): 18 s on 4 vCPUs (AMD EPYC).", "r²SCAN single point with band energies, 4 runs (6 atoms, 360 k-points): from 10 s (bands at 320 k-points) to 14 s (bands at 301 k-points) on 16 vCPUs (AMD EPYC), summing to 49 s.", "BoltzTraP2, band interpolation and Boltzmann transport, 3 runs (6 atoms, 5 bands): from 5 s (120 irreducible k-points) to 8 s (754 irreducible k-points) on 4 vCPUs (AMD EPYC), summing to 19 s.", "Together these used 16 vCPU-minutes."]}}